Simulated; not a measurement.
{"film": "amorphous In–Ga oxide (In:Ga = 1:5)", "defect": "one F in place of an O", "method": "Plane-wave PAW DFT in our DFT code, at the one k-point (¼, ¼, ¼) and at the film's own fixed lattice. r²SCAN found the structures, with the middle of a smooth cutoff at 330 eV in the searches and then at 540 eV. HSE06, DD-PBE0 and HISS are single points at those structures, at 510 eV. DD-PBE0 has 1/ε∞ = 0.298 of exact exchange, by the film's calculated ε∞, and HISS is a double range-separated hybrid. An even number of electrons was relaxed without spin, and then tested for a lower magnetic state in r²SCAN, but not in the hybrids. \"HSE06, relaxed\" is no single point, but has each structure converged again in HSE06. At each charge DFT relaxed starting structures about the site. Where a first round of those gave a form of the wanted sort, with an even number of electrons, a learned potential proposed more. The lowest form of that sort was taken, which needn't be the lowest in the cell. Where hops were searched, it then settled, step by step, into any lower minimum that it reaches with its charge kept, either over less than 0.2 eV or, if that minimum is no hop away, by a way no higher than its lowest hop. The film wasn't annealed about it. At +1 it's the ion F⁻ at the chosen O's site, or within 2.5 Å of it. At −1, r²SCAN searched for a form that traps two further electrons on metals, of which one lies within 4.2 Å of that site or of the ion. Where there is none, or the level (+1/−1) lies over the conduction edge, it's a shallow donor as far as this search shows, and any such trap is at most metastable. Its starts had the ion at or beside its site, so that form and level are for an ion that has had no time to diffuse away. Parting into a neutral vacancy and a distant ion is often lower, and is estimated apart, where both were calculated. That adds the vacancy's formation energy to that of the added ion that is its cell's lowest in r²SCAN, with no interaction or barrier. Charge 0 wasn't searched, since all three traps of one electron that we tested gave it to the band in a larger cell. A hop moves the defect by over 1.5 Å, or changes which anions are bonded to each other. It keeps its charge all the way, and in r²SCAN has a barrier back of at least 0.15 eV. Ways on which the charge leaves for a band weren't aimed at, and don't count. A move of under 2.5 Å counts only if the ion both loses a metal and gains one. Changing places with an O was hardly searched. A hop may only cross the void that it's in, and leaving that can take several times as much, so the lowest doesn't show how mobile it is. Its hops were aimed at places between the film's atoms. Most leave its own site vacant, though an O may move in. Those by way of a second vacancy, which may be far lower, weren't searched. A hop's barrier is r²SCAN's highest saddle over the start, with no zero-point energy or correction for images. Where it has several, those within 0.1 eV of that one were tested too, and some lower ones, as where its prefactor is large. Its rate adds the waiting time over any of them that lengthens the wait by a quarter or more in some method. An untested one may still be the slowest. A rate is along that one way, and counts no time in any minimum but the start. A hop's end may fall further. A single hop may be undone, so these aren't the activation energies of diffusion. Rates are from harmonic transition-state theory with quantum modes and no thermal expansion, times Skodje and Truhlar's tunnelling factor for a parabolic barrier. A prefactor is one saddle's rate divided by exp(−barrier/kT), so it includes the zero-point energy, which the barrier leaves out. Every method's rate has r²SCAN's prefactor, in which any other mode within 15 cm⁻¹ of zero counts as 15. A hop is a site's lowest of its sort in r²SCAN, even where the defect would sooner ionise. A site has no value where none of that sort was converged, and may have none where its search suggests a lower one, so those that have one needn't be typical. Nor has it one in a method in which the hop is shallow, with a filled level at its start or a counted saddle over the conduction edge or within 0.3 eV of it. Of a site's hops that end with the same sort of bonds among anions, only the lowest counts, and none does where a lower way was left unjoined. Two sites that lead to one form and hop count once. Each quantity is over the sites that have it in all the methods shown, if there are at least four, and a method that lacks over a fifth of its sites isn't shown. Any groups are by the metals about the defect's anion at the start.", "film's_making": "The film is modelled by 8 cubic, periodic and stoichiometric cells of 180 atoms, with no surface and no hydrogen of their own. A learned potential cooled each from a melt, at 10 K/ps from 1,900 to 700 K, at no pressure. r²SCAN relaxed the cells to zero pressure, though a cube keeps a shear stress of about 1 GPa, and aged them: it put a vacancy (neutral, and +2) or a proton at each O, or a hydride beside each metal atom, relaxed, undid that and relaxed again, and kept any form that was over 0.04 eV lower with no O–O or metal–metal bond. A wider search can still find lower ones. A sputtered or ALD film isn't made so, and its structure may differ.", "known_errors": {"hops": "At 14 sites of seven such defects in two compositions, r²SCAN's search was repeated with about twice the starts and paths. Two, of F and Cl in an O's place, found lower starts and hadn't ended. Of the others' 14 lowest barriers, eight stayed within 0.05 eV, and six fell, by 3 to 23%, so a lower hop is often missed. Converged again in cells four times as large, in r²SCAN at the lower cutoff, 13 barriers moved by 0.06 eV (root mean square; 4% of their mean), and one of them by about 20%. Another, which moves 26 atoms, didn't converge there. At the same structures, 94 r²SCAN barriers, none of them O₂'s, differed in VASP by 0.05 eV (root mean square; 4% of their mean), and the oxide ion's by 9%. Against the RPA at the same structures, 131 barriers of F, Cl, N₂ and the oxide ion differed by 8% in r²SCAN, 4% in HSE06, 5% in DD-PBE0 and 14% in HISS (root mean squares, over their mean of 1.3 eV). These defects' prefactors weren't tested, and nor was the harmonic approximation."}, "lab_check": {"hops": "We know of no measured barrier or rate that is surely this defect's, so these values are unchecked."}, "density_g/cm³": 5.5, "sites": "16 in 8 cells, each an O that was chosen at random, apart from its cell's others", "sites_at_which_a_hop_was_found,_by_charge": {"+1": 16}, "the barrier of the lowest hop found at charge +1 (F moves to another place), in eV": {"sites": 14, "mean": {"r²SCAN": 1.34, "HSE06": 1.39, "DD-PBE0": 1.43, "HISS": 1.53, "HSE06, relaxed": 1.4}, "standard_deviation": {"r²SCAN": 0.62, "HSE06": 0.64, "DD-PBE0": 0.66, "HISS": 0.69, "HSE06, relaxed": 0.64}, "least": {"r²SCAN": 0.28, "HSE06": 0.27, "DD-PBE0": 0.25, "HISS": 0.22, "HSE06, relaxed": 0.28}, "most": {"r²SCAN": 2.48, "HSE06": 2.62, "DD-PBE0": 2.69, "HISS": 2.9, "HSE06, relaxed": 2.63}}, "log10 of the rate per second of the lowest hop found at charge +1 (F moves to another place), at 100 °C": {"sites": 14, "mean": {"r²SCAN": -5.0, "HSE06": -5.8, "DD-PBE0": -6.3, "HISS": -7.6, "HSE06, relaxed": -5.8}, "standard_deviation": {"r²SCAN": 8.3, "HSE06": 8.4, "DD-PBE0": 8.6, "HISS": 9.0, "HSE06, relaxed": 8.4}}, "log10 of the rate per second of the lowest hop found at charge +1 (F moves to another place), at 250 °C": {"sites": 14, "mean": {"r²SCAN": 0.1, "HSE06": -0.4, "DD-PBE0": -0.8, "HISS": -1.7, "HSE06, relaxed": -0.4}, "standard_deviation": {"r²SCAN": 5.9, "HSE06": 5.9, "DD-PBE0": 6.1, "HISS": 6.3, "HSE06, relaxed": 5.9}}, "log10 of the rate per second of the lowest hop found at charge +1 (F moves to another place), at 400 °C": {"sites": 14, "mean": {"r²SCAN": 3.0, "HSE06": 2.6, "DD-PBE0": 2.3, "HISS": 1.5, "HSE06, relaxed": 2.5}, "standard_deviation": {"r²SCAN": 4.5, "HSE06": 4.6, "DD-PBE0": 4.7, "HISS": 4.9, "HSE06, relaxed": 4.6}}}